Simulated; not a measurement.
{"formula": "ScNi4Ga8", "space_group": "I4/mmm", "property": "orbital make-up of the electronic states", "method": {"name": "r²SCAN, with Löwdin's projections of the states", "program": "our DFT code", "known_error": "In our tests on 61 crystals, our DFT code and VASP agreed within 0.05 eV on a centre and 1 point on a share nine times in ten, but another choice of orbitals often changes a share by 10 to 60% of itself, and typically moves a centre by 0.1 eV, or by 0.3 for an early metal's d and 0.7 for a metal's p."}, "notes": ["Our DFT code projects the states on free atoms' orbitals, made orthogonal by Löwdin's method, and our own script averages over energy, so counts and shares are approximate.", "A shell's centre is the mean energy of the middle 80% of its filled states, over all its element's atoms, and its marks are the means around their 10% and 90% points. Its count includes its share of the bonds, so a formally empty shell has one too.", "Energies are from the Fermi level, and states are counted down to −12 eV, or −17 for Sc 3d, Ga 4s and Ga 4p. A shell may have gaps between its marks, so its centre is a mean and needn't be a level. Weight in a distant band can pull a mark far out, and the centre too.", "Densities of states are of both spins, and are converged to about 5%, except beside narrow peaks and in dips. Those at the Fermi level are averaged over about 0.1 eV, so beside a steep edge they take in its tail.", "The rest of the states lies in shells that aren't named, such as most elements' outer s, or in no orbital, as between the atoms. Most metals' empty p shells aren't projected on, so their neighbours' counts and shares take in part of that weight.", "The d shell of Sc is wide enough to take in part of the neighbours' states, so its weight in the filled states and at the Fermi level can be too high."], "values": {"filled_shells": {"Sc 3d": {"electrons_per_atom": 2.0, "centre_eV": -2.25, "lower_mark_eV": -6.6, "upper_mark_eV": -0.3}, "Ni 3d": {"electrons_per_atom": 8.9, "centre_eV": -2.3, "lower_mark_eV": -3.9, "upper_mark_eV": -1.1}, "Ga 4s": {"electrons_per_atom": 1.0, "centre_eV": -7.35, "lower_mark_eV": -11.2, "upper_mark_eV": -2.9}, "Ga 4p": {"electrons_per_atom": 2.3, "centre_eV": -4.56, "lower_mark_eV": -9.5, "upper_mark_eV": -1.1}}, "states_at_the_fermi_level_per_eV_per_atom": 0.33, "mean_states_per_eV_per_atom_in_ranges_from_the_fermi_level": {"−1.5 to 0 eV": 0.61, "−0.3 to 0 eV": 0.34, "0 to 0.3 eV": 0.35, "0 to 1.5 eV": 0.33}, "shares_at_the_fermi_level_percent": {"Ni 3d": 42, "Ga 4p": 29, "Sc 3d": 17, "Ga 4s": 8, "the rest": 4}, "states_at_the_fermi_level_per_eV_per_atom_of_its_element": {"Sc 3d": 0.74, "Ni 3d": 0.45, "Ga 4s": 0.044, "Ga 4p": 0.16}}, "structure": {"cell": {"a": 8.378, "c": 5.116}, "sites": [["Sc", "2a", 0, 0, 0], ["Ni", "8f", 0.25, 0.25, 0.25], ["Ga", "8i", 0.338, 0, 0], ["Ga", "8j", 0.2787, 0.5, 0]], "relaxed_in": "r²SCAN", "starting_structure": "a guess, made by putting other elements into a known structure and scaling its cell"}, "ground_state": {"method": "r²SCAN", "program": "our DFT code", "energy_above_hull_meV_per_atom": 61, "magnetic_order": "none"}, "notes_on_the_results": {"notes": ["Within 1.5 eV of the Fermi level the density of states, per eV and atom and averaged over about 0.1 eV, is highest (1.54) at the lower end of that range. Within 1.5 eV of the Fermi level it is lowest (0.27) at +0.60 eV."]}, "run_times": {"this_property": ["Our DFT code, r²SCAN single point with density of states (13 atoms, 8×8×8 k-mesh, 15×15×15 k-mesh for the density of states): 42 s on 16 vCPUs (Intel Xeon)."]}}